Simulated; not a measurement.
{"formula": "LuPu2O6", "space_group": "Immm", "property": "magnetic ordering temperature, exchange couplings and magnons", "method": {"name": "r²SCAN linear response, with a classical Monte Carlo", "program": "The DFT code and UppASD 6.0.2", "known_error": "Our tests had too few crystals with such spins to give its error, but a weak ferromagnet's temperature can be over ten times too high."}, "notes": ["These values belong to the calculated collinear order, which may well not be the real one, and another order would have others.", "The spins are turned slightly, with all the electrons free to relax, and the energy is mapped on E = −Σ J e·e over pairs of unit vectors, so a positive J favours parallel spins.", "The response is on a k-mesh of 960 points, with 102 empty bands and a smearing of 0.1 eV.", "The response leaves out the U with which the crystal was relaxed.", "The Curie–Weiss temperature is much rougher than an ordering temperature, and can have the wrong sign where couplings compete.", "The remaining notes are on the crystal's structure and ground state.", "r²SCAN+U can choose the wrong magnetic order, or give one to a crystal that really has none."], "caution": "Some of these results are doubtful; see the notes after them.", "values": {"curie_temperature_K": null}, "structure": {"cell": {"a": 3.809, "b": 5.314, "c": 11.155}, "sites": [["Lu", "2a", 0, 0, 0], ["Pu", "4i", 0, 0, 0.3344], ["O", "4h", 0, 0.2461, 0.5], ["O", "8l", 0, 0.2529, 0.1686]], "relaxed_in": "r²SCAN+U (U = 1 eV on Pu)", "starting_structure": "a guess, made by putting other elements into another crystal's structure, and relaxing or resizing it with learned potentials"}, "ground_state": {"method": "r²SCAN+U", "program": "dft", "energy_above_hull_meV_per_atom": 3, "magnetic_order": "ferromagnetic"}, "notes_on_the_results": {"notes": ["Because of the f moments of Pu, none of the figures below is given as a value.", "An oxide or a halide without a gap is often a false metal, whose couplings can be far from the real crystal's.", "In this calculation it is a metal. Its spins are Pu 3.50 μB, with what they induce around them. Spin–orbit coupling is left out, and the functional describes the f moments of Pu badly, so what follows may be far from the truth.", "The chief couplings in meV, each with the first atom's number of such neighbours: Pu–Pu +31.7 (1 at 3.69 Å), +14.4 (2 at 3.77 Å), +8.4 (2 at 3.77 Å), +6.1 (2 at 3.81 Å), +0.19 (4 at 6.47 Å), −0.08 (1 at 6.47 Å), +0.07 (5 at 6.47 Å).", "All of one atom's couplings add up to: Pu +91.4 meV. The model fades them out between 7 and 14 Å, and each sum is of the faded ones, though the chief couplings are given whole.", "In the model this order is stable against every small turn, so no spiral, canting or other order lies lower.", "In a classical Monte Carlo (UppASD) it orders at 245 K, against 354 K in mean field. The Curie–Weiss temperature is +354 K.", "Magnons, by UppASD's linear spin-wave theory without anisotropy: their band is 89 meV wide, and the stiffness D of ħω = Dq² is 119 meV Å², the geometric mean of three principal values that run from 91 to 180. That is an exchange stiffness A of 3.0 pJ/m. The higher magnons would be broadened by the electrons' spin flips.", "The remaining notes are on the crystal's structure and ground state.", "The ground state's moments on plutonium are the spins alone, without the orbital moments that spin–orbit coupling brings. The real moments on plutonium, and their order, may be quite different, or they may vanish.", "An order of the f orbitals strains the crystal by up to 1.0% and shifts atoms by up to 0.01 Å, which is averaged out in the structure that is given.", "The crystal comes out as a metal with its U, which suits insulators: a U favours moments, and an order of charges or orbitals that would open a gap can be missed."]}, "run_times": {"this_property": ["r²SCAN single point (9 atoms, 135 k-points, spin-polarised, light settings): 58 s on 4 vCPUs (Intel Xeon).", "r²SCAN single point with exchange couplings (9 atoms, 960 k-points, spin-polarised): 80 min on 16 vCPUs (Intel Xeon).", "UppASD, classical Heisenberg Monte Carlo temperature scan with the model's ground state and spin waves (2 spins and 210 couplings per cell, supercells of some thousands of spins): 22 s on 16 vCPUs (AMD EPYC).", "Together these used 21 vCPU-hours."]}}